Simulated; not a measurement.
{"material": "P4₃2₁2 Y₂Ge₂O₇(100) on R-3m RbLuSe₂(0001)", "family": "junctions of semiconductors and insulators", "design": {"substrate": "RbLuSe2", "film": "Y2Ge2O7", "fit": 1}, "method": "One abrupt interface between two stoichiometric slabs in vacuum, at 0 K, with the film strained to the substrate. Indices are on the axes of each space group's standard setting. Each crystal was relaxed beforehand in r²SCAN+rVV10 in VASP. The learned potential PET-MAD ranked its faces and endings, and with D3 chose the arrangement, and but for magnetic metals and some other magnets set the film's thinning and inner displacements and each slab's far face, which DFT holds as they are. r²SCAN+rVV10 in our DFT code (PAW, 480 eV, dipole correction) relaxed up to 6 Å on each side of the interface, and the same atoms of each slab alone, for up to three pairs of endings. The values are those of the pair with the highest work of separation less the cost of its two cuts, which is the potential's less what the bare slabs gain in DFT. That pair's bare film is then compared, by its shape, with a table, made once beforehand, of the substrates that this library's calculations relaxed for the same cut of its face. Here the most like of them lies clearly above the lowest in a cell that tiles this one, of those with no more paired anions. So the film is also started from that lowest slab, strained to fit, and relaxed and run in the same way as the search's. It ends 0.25 J/m² lower, so the work of separation, the film's bare levels and the dipole are that film's. The field that carries the film's band edges to the interface in the joined cell is still fitted with the search's own film. Band edges are those of the unstrained bulk crystals in HSE06, plus any spin–orbit shift, lined up by the atoms' potentials in each slab's middle, and followed to the interface along any field there. The spin–orbit shifts of RbLuSe₂ and Y₂Ge₂O₇ are from r²SCAN in VASP.", "check_against_measurements": {"summary": "The valence offsets were compared with published measurements on 103 pairs, whatever face was measured, and the conduction offsets on 40, many of them derived from measured gaps. They were 0.91 and 0.93 eV off (root mean square). Half of the valence offsets were within 0.38 eV, but 19 missed by over 1 eV, and the worst by 3.9 eV. Sorted afterwards, those with a face that is said to be made neutral by a partly filled plane, or with a warning of a field, did no better than predicting no change, and those with a gap of over 6 eV were about 1.2 eV off. The work and the dipole are unchecked. About a fifth of the library was added after this comparison: most of its magnets, ordered alloys and semimetals, every crystal of over 24 atoms, and those with Pr, Nd or a noble gas.", "properties": {"valence offset": {"bar": "missed, with a mean error in a change of 0.92 eV, against a bar of 0.35 and 1.76 for predicting no change", "least_change_taken_as_resolved": "0.95 eV"}, "conduction offset": {"bar": "missed, with a mean error in a change of 0.70 eV, against a bar of 0.35 and 1.42 for predicting no change", "least_change_taken_as_resolved": "0.95 eV"}}}, "known_limit": "Where our DFT code holds a lanthanide's 4f shell in the core, it uses pslibrary's PAW files with an added f projector. That projector was set by agreement with VASP, so a repeat in VASP isn't wholly independent. Our DFT code often warns that a k-mesh, which is shifted off Γ, lacks the crystal's symmetry. For 107 bulk crystals with that warning, the HSE06 gaps were within 0.1 eV of VASP's. Its effect on the slabs is untested.", "warnings": ["The 4f electrons of Lu are held in the core, as for a trivalent atom, by pslibrary's PAW files with an added f projector that was set by agreement with VASP.", "Only those faces of Y₂Ge₂O₇ that have small cells were tried, so it may have one of lower energy.", "Nothing tests how far the two crystals would react in time, or whether this interface could be grown. Other faces, endings or oxygen contents can give very different values."], "caution": "Some of these results are doubtful; see the notes after them.", "substrate": {"formula": "RbLuSe2", "space_group": "R-3m", "lattice_lengths_A": [4.111, 4.111, 23.668], "face": "(0001)", "cells_in_the_ending": 2, "outer_planes_before_relaxing": "Rb, Se₂ at 2.4 Å", "on_the_relaxed_bare_face": "each element's outermost atom lies at a depth of 0.0 Å for Rb, 2.1 Å for Se and 3.6 Å for Lu", "hse06_gap_eV": 2.65, "r2scan_rvv10_gap_without_spin_orbit_coupling_eV": 2.34, "spin_orbit_coupling_included": true, "bare_ionisation_energy_eV": 1.63, "bare_electron_affinity_eV": -1.03}, "film": {"formula": "Y2Ge2O7", "space_group": "P4_32_12", "lattice_lengths_A": [6.799, 6.799, 12.379], "face": "(100)", "cells_in_the_ending": 1, "outer_planes_before_relaxing": "O₂, O at 1.0 Å, Y₂GeO at 1.3 Å, GeO₂ at 1.8 Å (the cut goes through a plane of Y₂GeO₄, and leaves it partly filled, with O₂)", "on_the_relaxed_bare_face": "each element's outermost atom lies at a depth of 0.0 Å for O, 0.5 Å for Y and 1.0 Å for Ge", "note": "The lattice lengths are the unstrained crystal's, and the bare levels the strained film's.", "hse06_gap_eV": 5.83, "r2scan_rvv10_gap_without_spin_orbit_coupling_eV": 4.65, "spin_orbit_coupling_included": true, "bare_ionisation_energy_eV": 7.93, "bare_electron_affinity_eV": 2.1}, "fit": "1 cell of Y₂Ge₂O₇(100) on 6 of RbLuSe₂(0001), with [010] along [1-100], in 87.8 Å² and 204 atoms; the film is strained by +4.7% and −0.4% in the plane and −1.2% along its normal", "values": {"valence_offset_eV": null, "conduction_offset_eV": null, "work_of_separation_J_per_m2": null, "shortest_distance_across_A": 2.72, "interface_dipole_eV": null, "alignment": null}, "standard_errors": {}, "definitions": {"valence_offset_eV": "The film's valence edge less the substrate's.", "conduction_offset_eV": "The film's conduction edge less the substrate's.", "work_of_separation_J_per_m2": "The energy to part the interface into two relaxed slabs, with the film still strained.", "shortest_distance_across_A": "The shortest distance between an atom of the substrate and one of the film.", "interface_dipole_eV": "How far joining raises the film's levels against the substrate's, from where a common vacuum level puts them."}, "search": ["RbLuSe₂(0001) is made neutral by a partly filled outer plane, and ends, before relaxing and in 2 cells of its face, in Rb, Se₂ at 2.4 Å", "Y₂Ge₂O₇ ends, before relaxing and in one cell of its face, in O₂, O at 1.0 Å, Y₂GeO at 1.3 Å, GeO₂ at 1.8 Å (the cut goes through a plane of Y₂GeO₄, and leaves it partly filled, with O₂)", "Y₂Ge₂O₇ is chiral, and the search may have laid it in either hand"], "other_endings": [], "bonding": "shortest distance across 2.72 Å (O–Rb, the film's atom first); contacts within 1.17 times their covalent radii and 0.7 Å of both atoms' shortest: O–Rb 5.7 per nm² at 2.72–3.33 Å", "structure": {"cell_A": [[-6.166, -3.56, 0.0], [6.166, -10.681, 0.0], [0.0, 0.0, 60.48]], "symbols": "Rb Se Se Lu Lu Se Se Rb Rb Se Se Lu Lu Se Se Rb Rb Se Se Lu Lu Se Se Rb Rb Se Se Lu Lu Se Se Rb Rb Se Se Lu Lu Se Se Rb Rb Se Se Lu Lu Se Se Rb Rb Se Se Lu Lu Se Se Rb Rb Se Se Lu Lu Se Se Rb Rb Se Se Lu Lu Se Se Rb O O O Ge Y O Y Ge O O O O O O Ge Y O Y Ge O O O O O O Ge Y O Y Ge O O O O O O Ge Y O Y Ge O O O O O O Ge Y O Y Ge O O O O O O Ge Y O Y Ge O O O O O O Ge Y O Y Ge O O O O O O Ge Y O Y Ge O O O O O O Ge Y O Y Ge O O O O O O Ge Y O Y Ge O O O O O O Ge Y O Y Ge O O O O O O Ge Y O Y Ge O O O", "substrate_atoms": 72, "positions_from_the_learned_potential_A": [[-0.02, -7.14, 7.05], [-2.07, -8.31, 9.18], [0.01, -4.74, 9.18], [2.07, -5.93, 10.71], [-2.08, -5.94, 10.72], [0.0, -7.12, 12.26], [2.05, -3.56, 12.27], [-0.0, -4.75, 14.62], [-2.06, -8.31, 14.62], [-2.06, -5.93, 17.04], [2.06, -5.93, 17.04], [-4.11, -7.12, 18.57], [-0.0, -7.12, 18.57], [-0.0, -4.75, 20.09], [-2.06, -8.31, 20.09], [2.06, -5.93, 22.51], [-2.06, -5.93, 22.51], [-0.01, -7.12, 24.82], [-4.11, -7.12, 24.82], [-2.08, -8.32, 26.42], [0.01, -4.75, 26.41], [2.05, -5.93, 27.91], [-2.06, -5.95, 27.92], [0.07, -7.23, 30.32], [-2.08, -3.57, 7.05], [-4.13, -4.75, 9.18], [4.12, -11.86, 9.18], [0.01, -2.37, 10.71], [2.03, -13.06, 10.72], [-2.05, -3.56, 12.26], [6.16, -10.68, 12.27], [-2.06, -1.19, 14.62], [-4.11, -4.75, 14.62], [-4.11, -2.37, 17.04], [0.0, -2.37, 17.04], [-6.17, -3.56, 18.57], [-2.06, -3.56, 18.57], [-2.06, -1.19, 20.09], [-4.11, -4.75, 20.09], [-0.0, -2.37, 22.51], [-4.11, -2.37, 22.51], [-2.06, -3.57, 24.82], [-6.16, -3.56, 24.8], [-4.12, -4.76, 26.41], [4.13, -11.85, 26.39], [0.02, -2.36, 27.9], [2.04, -13.05, 27.85], [-2.09, -3.54, 30.08], [2.03, -10.7, 7.05], [-0.02, -11.87, 9.18], [2.07, -8.3, 9.18], [4.12, -9.49, 10.71], [-0.02, -9.5, 10.72], [2.06, -10.68, 12.26], [4.1, -7.12, 12.27], [2.06, -8.31, 14.62], [-0.0, -11.87, 14.62], [-0.0, -9.49, 17.04], [4.11, -9.49, 17.04], [-2.06, -10.68, 18.57], [2.06, -10.68, 18.57], [2.06, -8.31, 20.09], [-0.0, -11.87, 20.09], [4.11, -9.49, 22.51], [-0.0, -9.49, 22.51], [2.05, -10.68, 24.81], [-2.06, -10.67, 24.81], [-0.02, -11.87, 26.39], [2.07, -8.29, 26.4], [4.13, -9.49, 27.87], [-0.02, -9.49, 27.86], [2.02, -10.62, 30.15], [2.2, -5.97, 53.43], [-0.58, -12.5, 53.15], [-1.17, -9.82, 52.19], [-2.71, -8.99, 52.33], [0.57, -6.49, 52.11], [-1.9, -7.38, 52.43], [-2.86, -5.75, 51.42], [-0.88, -11.54, 51.83], [1.43, -3.04, 51.52], [-0.7, -4.84, 51.43], [-5.75, -3.72, 51.19], [2.37, -5.75, 50.92], [0.51, -11.27, 50.59], [4.04, -8.38, 50.59], [0.2, -3.61, 50.48], [2.15, -9.53, 50.17], [3.5, -11.26, 50.32], [1.8, -13.07, 50.11], [-0.89, -0.59, 50.15], [0.49, -7.74, 50.2], [-3.2, -4.26, 49.83], [-0.77, -2.33, 49.74], [-2.18, -6.6, 49.29], [0.76, -4.37, 48.99], [5.82, -10.15, 48.82], [-0.81, -7.78, 48.92], [2.11, -6.14, 48.78], [-1.74, -9.25, 48.75], [-0.91, -11.4, 48.63], [-2.83, -5.15, 48.39], [1.02, -10.12, 48.29], [2.95, -8.33, 48.22], [-3.92, -2.29, 47.96], [0.16, -7.11, 47.64], [-4.25, -5.35, 47.33], [-1.72, -4.57, 47.21], [2.1, -9.45, 47.12], [0.33, -3.54, 46.95], [-1.03, -1.76, 46.78], [-5.63, -3.51, 46.78], [-2.78, -1.76, 46.72], [2.03, -5.23, 46.69], [-0.49, -12.2, 46.53], [3.1, -10.72, 46.38], [-1.5, -9.85, 45.77], [1.6, -8.65, 45.65], [-3.48, -2.84, 45.47], [-2.86, -8.74, 45.44], [0.37, -6.8, 45.39], [-1.99, -7.22, 45.38], [-2.84, -5.16, 45.22], [-0.91, -11.36, 45.06], [1.39, -2.84, 44.95], [-0.52, -4.67, 44.85], [-6.05, -3.53, 44.62], [2.3, -5.87, 44.19], [0.5, -11.19, 43.97], [4.15, -8.41, 43.86], [0.32, -3.53, 43.76], [2.1, -9.44, 43.6], [3.45, -11.21, 43.43], [1.9, -13.03, 43.42], [5.21, -11.21, 43.36], [0.39, -7.74, 43.34], [-3.25, -4.33, 43.17], [-0.68, -2.26, 43.03], [-2.24, -6.68, 42.42], [0.81, -4.33, 42.29], [-0.27, -13.69, 42.11], [-0.89, -7.79, 42.08], [2.05, -6.18, 42.03], [-1.76, -9.31, 42.02], [-0.9, -11.37, 41.86], [-2.83, -5.17, 41.7], [1.03, -10.14, 41.59], [2.94, -8.3, 41.49], [-3.86, -2.33, 41.26], [0.12, -7.11, 40.83], [-4.25, -5.35, 40.61], [-1.72, -4.57, 40.5], [2.1, -9.45, 40.4], [0.33, -3.54, 40.24], [-1.03, -1.76, 40.07], [-5.63, -3.51, 40.06], [-2.78, -1.76, 40.01], [2.03, -5.23, 39.98], [-0.49, -12.2, 39.81], [3.1, -10.72, 39.67], [-1.5, -9.85, 39.06], [1.6, -8.65, 38.93], [-3.48, -2.84, 38.76], [-2.86, -8.74, 38.73], [0.37, -6.8, 38.67], [-1.99, -7.22, 38.66], [-2.84, -5.16, 38.5], [-0.91, -11.36, 38.34], [1.39, -2.78, 38.24], [-0.55, -4.64, 38.06], [-6.02, -3.48, 37.77], [2.28, -5.89, 37.48], [0.48, -11.17, 37.22], [4.13, -8.39, 37.14], [0.36, -3.51, 37.08], [2.06, -9.42, 36.86], [3.5, -11.21, 36.65], [1.96, -12.99, 36.72], [5.23, -11.12, 36.52], [0.37, -7.76, 36.58], [-3.31, -4.33, 36.42], [-0.55, -2.21, 36.12], [-2.31, -6.68, 35.61], [0.96, -4.27, 35.62], [-0.28, -13.58, 35.2], [-0.88, -7.69, 35.25], [1.98, -6.24, 35.36], [-1.8, -9.22, 35.11], [-0.96, -11.25, 35.29], [-2.92, -5.18, 34.93], [0.97, -10.17, 34.84], [2.89, -8.23, 34.77], [-3.77, -2.27, 34.53], [0.17, -6.84, 34.16], [-4.45, -5.33, 33.99], [-1.82, -4.4, 33.85], [1.93, -9.31, 33.61], [-0.12, -3.2, 34.07], [-1.1, -1.59, 33.0], [-5.3, -3.45, 33.35], [3.28, -12.18, 33.18], [3.26, -10.44, 33.19], [1.23, -8.81, 32.18], [-3.93, -2.31, 32.0]], "relaxed_positions_A": [[-0.02, -7.14, 7.05], [-2.07, -8.31, 9.18], [0.01, -4.74, 9.18], [2.07, -5.93, 10.71], [-2.08, -5.94, 10.72], [0.0, -7.12, 12.26], [2.05, -3.56, 12.27], [0.0, -4.75, 14.62], [-2.06, -8.31, 14.62], [-2.06, -5.93, 17.04], [2.06, -5.93, 17.04], [-4.11, -7.12, 18.57], [0.0, -7.12, 18.57], [0.0, -4.75, 20.09], [-2.06, -8.31, 20.09], [2.06, -5.93, 22.51], [-2.06, -5.93, 22.51], [-0.01, -7.12, 24.93], [-4.12, -7.12, 24.93], [-2.08, -8.32, 26.47], [0.01, -4.75, 26.49], [2.06, -5.94, 27.99], [-2.06, -5.96, 27.98], [0.04, -7.25, 30.32], [-2.08, -3.57, 7.05], [-4.13, -4.75, 9.18], [4.12, -11.86, 9.18], [0.01, -2.37, 10.71], [2.03, -13.06, 10.72], [-2.05, -3.56, 12.26], [6.16, -10.68, 12.27], [-2.06, -1.19, 14.62], [-4.11, -4.75, 14.62], [-4.11, -2.37, 17.04], [0.0, -2.37, 17.04], [-6.17, -3.56, 18.57], [-2.06, -3.56, 18.57], [-2.06, -1.19, 20.09], [-4.11, -4.75, 20.09], [0.0, -2.37, 22.51], [-4.11, -2.37, 22.51], [-2.05, -3.57, 24.94], [-6.16, -3.57, 24.92], [-4.12, -4.76, 26.47], [4.12, -11.86, 26.46], [0.02, -2.36, 28.01], [2.03, -13.06, 27.93], [-2.13, -3.57, 30.13], [2.03, -10.7, 7.05], [-0.02, -11.87, 9.18], [2.07, -8.3, 9.18], [4.12, -9.49, 10.71], [-0.02, -9.5, 10.72], [2.06, -10.68, 12.26], [4.1, -7.12, 12.27], [2.06, -8.31, 14.62], [0.0, -11.87, 14.62], [0.0, -9.49, 17.04], [4.11, -9.49, 17.04], [-2.06, -10.68, 18.57], [2.06, -10.68, 18.57], [2.06, -8.31, 20.09], [0.0, -11.87, 20.09], [4.11, -9.49, 22.51], [0.0, -9.49, 22.51], [2.06, -10.68, 24.92], [-2.07, -10.68, 24.91], [-0.02, -11.87, 26.45], [2.06, -8.3, 26.46], [4.13, -9.48, 27.96], [-0.02, -9.5, 27.92], [2.02, -10.62, 30.16], [2.19, -5.96, 53.37], [-0.59, -12.49, 53.1], [-1.19, -9.81, 52.14], [-2.72, -8.98, 52.28], [0.55, -6.48, 52.06], [-1.92, -7.37, 52.37], [-2.87, -5.74, 51.36], [-0.89, -11.53, 51.78], [1.41, -3.03, 51.46], [-0.71, -4.83, 51.37], [-5.76, -3.71, 51.14], [2.35, -5.74, 50.86], [0.5, -11.26, 50.53], [4.03, -8.38, 50.54], [0.19, -3.6, 50.42], [2.13, -9.52, 50.11], [3.49, -11.25, 50.27], [1.78, -13.06, 50.05], [-0.9, -0.58, 50.1], [0.48, -7.73, 50.14], [-3.22, -4.26, 49.77], [-0.78, -2.32, 49.68], [-2.19, -6.59, 49.24], [0.75, -4.37, 48.93], [5.81, -10.14, 48.76], [-0.82, -7.77, 48.86], [2.1, -6.13, 48.73], [-1.75, -9.24, 48.69], [-0.93, -11.39, 48.58], [-2.84, -5.14, 48.33], [1.0, -10.11, 48.23], [2.94, -8.32, 48.16], [-3.93, -2.28, 47.9], [0.15, -7.1, 47.58], [-4.26, -5.34, 47.27], [-1.74, -4.56, 47.16], [2.09, -9.44, 47.06], [0.31, -3.53, 46.9], [-1.04, -1.75, 46.73], [-5.65, -3.5, 46.72], [-2.8, -1.75, 46.66], [2.02, -5.22, 46.64], [-0.51, -12.19, 46.47], [3.08, -10.71, 46.32], [-1.51, -9.84, 45.71], [1.59, -8.64, 45.59], [-3.49, -2.84, 45.42], [-2.87, -8.73, 45.38], [0.36, -6.79, 45.33], [-2.0, -7.21, 45.32], [-2.86, -5.15, 45.16], [-0.93, -11.35, 45.0], [1.38, -2.83, 44.89], [-0.53, -4.66, 44.79], [-6.07, -3.52, 44.56], [2.29, -5.86, 44.13], [0.49, -11.18, 43.91], [4.13, -8.4, 43.8], [0.31, -3.52, 43.7], [2.08, -9.43, 43.54], [3.44, -11.21, 43.37], [1.88, -13.02, 43.36], [5.19, -11.2, 43.31], [0.37, -7.73, 43.28], [-3.27, -4.32, 43.11], [-0.69, -2.25, 42.97], [-2.26, -6.67, 42.36], [0.8, -4.32, 42.23], [-0.28, -13.68, 42.06], [-0.9, -7.78, 42.03], [2.04, -6.17, 41.97], [-1.77, -9.3, 41.96], [-0.92, -11.36, 41.8], [-2.84, -5.16, 41.64], [1.02, -10.13, 41.54], [2.93, -8.29, 41.44], [-3.87, -2.32, 41.2], [0.11, -7.1, 40.78], [-4.26, -5.34, 40.55], [-1.74, -4.56, 40.44], [2.09, -9.44, 40.34], [0.31, -3.53, 40.18], [-1.04, -1.75, 40.01], [-5.65, -3.5, 40.0], [-2.8, -1.75, 39.95], [2.02, -5.22, 39.92], [-0.51, -12.19, 39.75], [3.08, -10.71, 39.61], [-1.51, -9.84, 39.0], [1.59, -8.64, 38.88], [-3.49, -2.84, 38.7], [-2.87, -8.73, 38.67], [0.36, -6.79, 38.61], [-2.0, -7.21, 38.6], [-2.86, -5.15, 38.44], [-0.93, -11.35, 38.28], [1.38, -2.78, 38.22], [-0.54, -4.62, 38.07], [-6.03, -3.48, 37.75], [2.27, -5.9, 37.44], [0.48, -11.15, 37.2], [4.13, -8.38, 37.09], [0.34, -3.48, 37.03], [2.07, -9.42, 36.79], [3.49, -11.19, 36.64], [1.94, -12.98, 36.63], [5.24, -11.12, 36.46], [0.33, -7.76, 36.57], [-3.31, -4.33, 36.41], [-0.56, -2.2, 36.08], [-2.31, -6.66, 35.6], [0.96, -4.26, 35.59], [-0.24, -13.56, 35.19], [-0.88, -7.67, 35.21], [1.99, -6.2, 35.29], [-1.79, -9.21, 35.05], [-0.95, -11.25, 35.22], [-2.92, -5.16, 34.9], [0.99, -10.19, 34.85], [2.88, -8.23, 34.77], [-3.76, -2.29, 34.5], [0.19, -6.82, 34.15], [-4.45, -5.31, 33.96], [-1.8, -4.39, 33.85], [1.96, -9.33, 33.6], [-0.06, -3.26, 33.94], [-1.07, -1.6, 33.03], [-5.31, -3.44, 33.24], [3.31, -12.19, 33.17], [3.31, -10.44, 33.23], [1.21, -8.81, 32.2], [-3.91, -2.29, 31.99]], "largest_force_eV_per_A": 0.067}, "notes_on_the_results": {"warnings": ["Alone, the slab of RbLuSe₂ has states deep in its gap, as a face that isn't fully reconstructed does. Its bare levels, the dipole and the work may therefore be far from a real surface's, and so may the line-up where the crystals hardly bond.", "In the slab of Y₂Ge₂O₇, the elements' potentials have shifted from the bulk's by amounts that differ by 0.33 eV, and their mean places its edges.", "Alone, the slab of Y₂Ge₂O₇ has states deep in its gap, as a face that isn't fully reconstructed does. Its bare levels, the dipole and the work may therefore be far from a real surface's, and so may the line-up where the crystals hardly bond.", "The joined cell has next to no gap in r²SCAN, so the offsets depend on how the states there are filled.", "Alone, the slab of Y₂Ge₂O₇ has rearranged, moving an atom of O by 2.7 Å. Its bare levels are that slab's, and the work is measured against it.", "The joined cell is the search's own, and wasn't started again from the lower bare film, so it may not be the lowest. A lower one would have a higher work, and could have another line-up and dipole.", "The comparison with measurements had each search's own bare slabs and joined cell, so it doesn't test a work that is found this way."], "why_null": "Values of valence_offset_eV, conduction_offset_eV, work_of_separation_J_per_m2, interface_dipole_eV and alignment that aren't known to be sound are left out."}, "run_times": ["structure search with the learned potential PET-MAD and D3 (204 atoms): 461 s on 16 vCPUs (Intel Xeon).", "r²SCAN+rVV10 potentials and edges of a bulk crystal in our DFT code (4 atoms): 6 s on 16 vCPUs (AMD EPYC).", "HSE06 band edges of a bulk crystal in our DFT code (4 atoms): 39 s on 16 vCPUs (AMD EPYC).", "r²SCAN+rVV10 potentials and edges of a bulk crystal in our DFT code (44 atoms): 14 s on 16 vCPUs (AMD EPYC).", "HSE06 band edges of a bulk crystal in our DFT code (44 atoms): 17 s on 60 vCPUs (AMD EPYC).", "r²SCAN+rVV10 relaxation of a slab in our DFT code, 2 runs (72 to 204 atoms): 885 to 6,735 s each on 16 vCPUs (Intel Xeon).", "r²SCAN+rVV10 single point of a slab in our DFT code (204 atoms): 1,309 s on 60 vCPUs (Intel Xeon).", "r²SCAN+rVV10 single point of a slab in our DFT code (72 atoms): 397 s on 16 vCPUs (Intel Xeon).", "r²SCAN+rVV10 relaxation of a slab in our DFT code (132 atoms): 271 s on 16 vCPUs (Intel Xeon).", "r²SCAN+rVV10 single point of a slab in our DFT code (132 atoms): 155 s on 16 vCPUs (Intel Xeon).", "r²SCAN+rVV10 relaxation of the film that starts from the table's slab in our DFT code (132 atoms): 116 s on 16 vCPUs (Intel Xeon).", "r²SCAN+rVV10 single point of the film that starts from the table's slab in our DFT code (132 atoms): 222 s on 16 vCPUs (Intel Xeon).", "HSE06 band edges of RbLuSe₂, at listed points and over the zone, in our DFT code (4 atoms): 15 s on 16 vCPUs (Intel Xeon).", "HSE06 band edges of Y₂Ge₂O₇, at listed points and over the zone, in our DFT code (44 atoms): 32 s on 16 vCPUs (AMD EPYC)."]}